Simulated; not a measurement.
{"reaction": "NiCl2 + Cl2 → NiCl4", "what": "Oxidative addition in the gas: the metal inserts into the Cl–Cl bond of Cl2.", "about": "One reaction of two uncharged molecules in the gas. The first is a precursor for atomic layer or chemical vapour deposition, a fragment of one or the product of its earlier exchanges, and the other a co-reactant, etchant, by-product or radical that it may meet. Such reactions run where doses overlap, and are only analogues of those on a surface. The reaction was listed by rule, so the same pair may react faster in another way, and its molecules may never have been made. Each is taken as a monomer, though some, such as BH3 and many of Al's, dimerise. Formulas show which atoms are joined, and no multiple bonds.", "method": {"program": "PySCF 2.15.1, in Gaussian basis sets with density fitting. Elements beyond Kr have scalar-relativistic core potentials, and lighter ones no relativity.", "search": "The learned potential OrbMol-v2 searched each molecule's shapes, conformers and spins. It sought the path from random guesses with the bonds half made, and by drawing the free molecules together, and followed each saddle down on both sides. Isomers of one complex are taken to interconvert freely.", "structures": "The lowest few forms of each molecule and the lowest path's saddles were relaxed in ωB97X-D3(BJ), in def2-TZVP with def2-SVP on C and H. So were that path's intermediates, and the reactants' complex and the deepest one where the potential binds them by over 34 kJ/mol, in one whole spin. That functional also gave the harmonic vibrations (by finite differences), the dipoles, the Mayer bond orders and the Hirshfeld charges, whose free atoms are spherical, spin-restricted Hartree–Fock ones.", "energies": "Single points on those structures in def2-TZVPD, with no counterpoise correction. ωB97M-V is the main method, and each molecule has the spin that is lowest in it. Open shells are unrestricted, and so is a singlet saddle, pair's complex or molecule with a partly filled d shell, where ωB97X-D3(BJ) finds that lower. Those states were tested for stability only in that functional, from which the others start. The d⁰ molecules of Cr, Ru and Os were tested too, unless a doubt says otherwise, but are taken as open shells only where all four functionals prefer that by 8 kJ/mol or more, since exact exchange favours it. Other singlet molecules are restricted and untested. r²SCAN has no exact exchange, and usually puts barriers too low. Spin–orbit coupling is left out, but for the levels of free O, OH and halogen atoms, which are from separate first-order PBE0 runs in our DFT code.", "thermal_terms": "Ideal gases at 1 bar, of rigid rotors with unscaled harmonic vibrations, each in one conformer. The entropy of modes under about 100 cm⁻¹ is damped by Grimme's formula. All the methods share these terms."}, "known_errors": ["Against measurements on small molecules, ωB97M-V missed three of our five marks. Its reaction enthalpies are off by 7 kJ/mol on average (8%) in 27 cases with no transition metal, which passed, and by 20 (24%) in 14 with one, which missed. Its 16 rates of abstraction are off threefold on average, which passed. Its 12 other rates are off twentyfold, and their changes between like cases by 106%, which missed. The worst are its only two of transition metals: Ti(NMe2)4 with NH3 is ten million times too slow, for no known reason, and Fe(CO)4 with H2, which changes spin, 20,000 times too fast. Its 20 activation energies are off by 7 kJ/mol (42%), which missed. In that order CCSD(T), which lacks that Ti case, is off by 6%, 16%, elevenfold, eightfold and 21%. Four more cases have no calculated rate. Nearly all the rates are of silanes and germanes, and none is of Mo, W, Ru, Rh or Ir, nor of an exchange between centres, a silylation, an addition to an oxo or a transfer of O.", "In 47 random cases with a rate, most of them small, a separate search from other random starts gave one over ten times higher in 1 (2%), by 300,000 times, and over ten times lower in 2.", "DFT refines only the potential's lowest saddle for a stage, unless that fails. "], "molecules": {"NiCl2": {"spin": "triplet", "charges_e": ["Ni +0.41"], "dipole_D": 0.01, "symmetry_number": 2}, "Cl2": {"spin": "singlet", "reacting_bonds": ["Cl–Cl 1.98 Å, order 1.10"], "charges_e": ["Cl -0.00"], "dipole_D": 0.0, "symmetry_number": 2}, "NiCl4": {"spin": "singlet", "other_spins_over_it_kJ_mol": {"triplet, as one determinant that mixes spins (⟨S²⟩ is 2.88 in ωB97M-V), so the pure spin's gap can be far from this": {"ωB97M-V": 12.9, "PW6B95-D3(BJ)": 6.3, "PBE0-D3(BJ)": -1.9, "r²SCAN-D4": -43.1}, "quintet": {"ωB97M-V": 22.7, "PW6B95-D3(BJ)": 13.0, "PBE0-D3(BJ)": 5.8, "r²SCAN-D4": -36.2}}, "reacting_bonds": ["Ni–Cl 2.21 Å, order 0.68"], "charges_e": ["Ni +0.27"], "dipole_D": 0.89, "symmetry_number": 2}}, "the_parted_bond_in_the_product": "Cl–Cl 4.34 Å, order 0.00", "reaction_enthalpy_at_298_K_kJ_mol": {"ωB97M-V": 59.7, "PW6B95-D3(BJ)": 33.3, "PBE0-D3(BJ)": 31.8, "r²SCAN-D4": 3.2, "range": "56.5 kJ/mol, 177% of their mean size", "signs": "agree"}, "of_which_zero_point_kJ_mol": 1.5, "reaction_entropy_at_298_K_J_mol_K": -124.3, "ωB97M-V_reaction_free_energy_at_1_bar_kJ_mol": {"100 °C": 106.4, "200 °C": 119.1, "300 °C": 131.8, "400 °C": 144.3}, "doubts": ["A single product has to lose its energy in collisions, so at a reactor's low pressure the rate can be far lower, or the product may fall apart in another way.", "Some of these results are doubtful; see the notes after them."], "notes_on_the_results": {"doubts": ["NiCl4 mixes spins (⟨S²⟩ is 1.79 in ωB97M-V, for 0), so one determinant describes it poorly, and nothing was projected out.", "NiCl4 is lower as a triplet in r²SCAN-D4 (43 kJ/mol), but every method's values are for the singlet.", "NiCl4 is lower as a quintet in r²SCAN-D4 (36 kJ/mol), but every method's values are for the singlet.", "In ωB97X-D3(BJ) NiCl4 has a triplet form at least 74 kJ/mol lower, in which a new Cl–Cl bond has formed and a ligand has left the Ni, so it may not last.", "The singlet saddle mixes spins (⟨S²⟩ is 0.18 in ωB97M-V, for 0), so one determinant describes it poorly, and nothing was projected out.", "DFT didn't confirm the potential's lowest saddle for a stage of the singlet path, so the one given is from its next, which was up to 39 kJ/mol higher.", "The rate is the triplet path's, which the products in their lowest spins can reach only by a change of spin. That crossing wasn't calculated, and can make it far slower, unless they can first form in that spin at little cost.", "The product's values are for its lowest isomer, whose new ligands are 158° apart. The path may end in a higher isomer that has them side by side, and no way between the two was sought."]}, "run_times": ["search over shapes, conformers and spins, with the learned potential OrbMol-v2, 3 runs (2 to 5 atoms): 12 to 25 s each on 4 vCPUs (AMD EPYC, Intel Xeon).", "ωB97X-D3(BJ) relaxations and vibrations, and single points in four functionals, in PySCF, 2 runs (3 to 5 atoms): 596 to 4,486 s each on 16 vCPUs (AMD EPYC).", "ωB97X-D3(BJ) relaxations and vibrations, and single points in four functionals, in PySCF (2 atoms): 15 s on 4 vCPUs (Intel Xeon).", "search for a reaction's path, with the learned potential OrbMol-v2, 4 runs (5 atoms): 57 to 86 s each on 16 vCPUs (Intel Xeon).", "ωB97X-D3(BJ) saddle search and vibrations, and single points in four functionals, in PySCF, 2 runs (5 atoms): 2,587 to 8,318 s each on 8 vCPUs (AMD EPYC).", "ωB97X-D3(BJ) relaxation of a complex, its vibrations, and single points in four functionals, in PySCF (5 atoms): 993 s on 8 vCPUs (AMD EPYC)."]}